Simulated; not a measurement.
{"material": "amorphous Al₄₈Si₄₅Y₇ oxide", "family": "silicate, aluminate and oxynitride glasses", "design": {"Al": 48, "Mg": 0, "Sr": 0, "La": 0, "Y": 7, "Sc": 0, "Ta": 0, "Ti": 0, "nitrogen": 0}, "nominal_atomic_percent": {"Al": 17.61, "Si": 16.51, "Y": 2.57, "O": 63.3}, "method": "One small cell of this glass, which a learned potential quenched from the melt. r²SCAN in the DFT code relaxed the atoms without spin, in a cell whose volume the potential had set, and HSE06 was run on the result. A gap lies between a cell's highest filled and lowest empty levels at Γ, so tail and defect states count. The formation energy is from the elements' crystals and O₂ and N₂ molecules, with no correction. The quench is many orders of magnitude faster than any real melt's, and the glass has no hydrogen or pores, so a deposited film may be denser or lighter. This composition may crystallise or unmix when it is really melted.", "check_against_measurements": "None of these values has been checked against measurements.", "atoms_in_the_cell": {"Al": 14, "O": 50, "Si": 13, "Y": 2}, "shows_crystalline_order": false, "formation_energy_ev_per_atom": -3.055, "r2scan_gap_ev": 4.347, "hse06_gap_ev": 5.429, "relaxation": {"converged": true, "steps": 6, "energy_change_ev": -0.09, "largest_force_left_ev_per_angstrom": 0.026}, "structure_from_the_learned_potential": {"cubic_cell_side_angstrom": 10.202, "positions_angstrom": {"Al": [[1.575, 3.865, 0.959], [2.668, 9.589, 2.732], [6.881, 3.827, 6.695], [2.415, 9.212, 5.572], [1.821, 6.78, 2.177], [5.298, 9.261, 0.659], [7.396, 8.462, 2.119], [3.724, 6.468, 6.15], [6.128, 1.436, 1.757], [6.597, 6.297, 4.378], [7.61, 9.777, 6.092], [7.357, 4.366, 2.129], [1.498, 5.587, 9.263], [9.824, 9.946, 8.382]], "O": [[0.01, 2.0, 4.467], [6.848, 2.914, 5.202], [10.101, 4.486, 4.857], [0.6, 5.838, 7.776], [1.052, 3.868, 9.462], [6.205, 7.76, 3.254], [6.765, 5.578, 6.146], [6.8, 10.054, 1.648], [6.107, 0.42, 5.631], [4.862, 0.903, 0.562], [5.262, 3.572, 7.41], [8.305, 10.137, 7.626], [4.266, 2.594, 5.194], [9.873, 7.011, 5.729], [8.771, 3.55, 2.716], [2.727, 1.076, 9.382], [0.477, 8.56, 7.727], [2.822, 0.038, 6.868], [4.952, 6.975, 7.434], [3.239, 3.121, 0.914], [1.187, 3.552, 2.622], [2.617, 0.878, 1.897], [2.64, 2.653, 7.283], [6.092, 4.978, 3.272], [4.249, 8.828, 2.039], [8.335, 3.631, 7.558], [6.253, 3.129, 1.495], [7.333, 6.684, 8.554], [6.634, 7.913, 0.597], [0.741, 6.455, 3.431], [3.246, 4.829, 6.14], [7.059, 8.083, 6.163], [2.239, 7.497, 6.201], [1.322, 9.898, 4.358], [3.494, 8.847, 4.208], [8.28, 6.222, 3.857], [8.792, 9.946, 4.768], [2.868, 6.486, 8.759], [1.472, 8.547, 1.809], [10.065, 9.748, 10.11], [7.621, 5.478, 0.797], [4.799, 6.799, 4.817], [4.457, 8.596, 9.471], [9.07, 8.208, 1.899], [10.011, 0.347, 2.434], [0.606, 1.205, 7.85], [5.365, 1.629, 3.323], [1.572, 5.69, 0.832], [3.499, 6.517, 2.691], [5.198, 6.019, 9.881]], "Si": [[10.163, 9.27, 1.418], [2.244, 1.15, 7.852], [6.632, 6.906, 7.12], [10.092, 3.384, 3.589], [3.319, 1.487, 0.602], [4.485, 7.705, 3.366], [4.307, 7.086, 9.017], [0.706, 7.228, 6.92], [5.747, 1.789, 4.914], [6.771, 6.45, 10.087], [10.053, 0.417, 4.065], [9.762, 6.08, 4.41], [3.908, 3.432, 6.573]], "Y": [[4.424, 3.769, 2.843], [0.127, 3.478, 7.365]]}}, "structure_relaxed_by_dft": {"cubic_cell_side_angstrom": 10.202, "positions_angstrom": {"Al": [[1.584, 3.873, 0.979], [2.682, 9.606, 2.723], [6.867, 3.791, 6.684], [2.423, 9.231, 5.578], [1.825, 6.798, 2.189], [5.31, 9.272, 0.635], [7.411, 8.459, 2.085], [3.731, 6.466, 6.138], [6.14, 1.436, 1.743], [6.599, 6.324, 4.379], [7.601, 9.758, 6.12], [7.363, 4.375, 2.122], [1.512, 5.577, 9.276], [9.801, 9.962, 8.386]], "O": [[10.186, 1.997, 4.474], [6.838, 2.862, 5.206], [10.067, 4.481, 4.866], [0.606, 5.857, 7.799], [1.054, 3.866, 9.479], [6.211, 7.774, 3.236], [6.752, 5.549, 6.128], [6.807, 10.055, 1.615], [6.087, 0.366, 5.637], [4.861, 0.92, 0.561], [5.255, 3.543, 7.397], [8.271, 10.127, 7.657], [4.254, 2.55, 5.184], [9.878, 7.003, 5.743], [8.758, 3.537, 2.713], [2.698, 1.106, 9.392], [0.48, 8.594, 7.693], [2.832, 0.056, 6.884], [4.957, 6.952, 7.432], [3.251, 3.136, 0.938], [1.165, 3.547, 2.63], [2.602, 0.895, 1.892], [2.63, 2.666, 7.276], [6.107, 4.994, 3.268], [4.255, 8.854, 2.026], [8.318, 3.628, 7.562], [6.234, 3.141, 1.516], [7.333, 6.664, 8.546], [6.634, 7.907, 0.573], [0.745, 6.441, 3.438], [3.281, 4.818, 6.078], [7.081, 8.039, 6.145], [2.249, 7.5, 6.19], [1.311, 9.902, 4.375], [3.517, 8.896, 4.209], [8.283, 6.232, 3.858], [8.79, 9.951, 4.798], [2.878, 6.48, 8.757], [1.473, 8.561, 1.826], [10.08, 9.761, 10.112], [7.635, 5.473, 0.787], [4.802, 6.829, 4.809], [4.458, 8.593, 9.459], [9.081, 8.2, 1.875], [9.987, 0.353, 2.445], [0.592, 1.223, 7.842], [5.388, 1.6, 3.321], [1.596, 5.696, 0.843], [3.499, 6.561, 2.705], [5.204, 6.016, 9.878]], "Si": [[10.164, 9.288, 1.421], [2.226, 1.172, 7.852], [6.644, 6.866, 7.104], [10.071, 3.376, 3.602], [3.327, 1.51, 0.604], [4.496, 7.746, 3.36], [4.317, 7.077, 9.018], [0.715, 7.24, 6.933], [5.738, 1.732, 4.917], [6.776, 6.432, 10.082], [10.042, 0.411, 4.076], [9.764, 6.084, 4.42], [3.904, 3.41, 6.558]], "Y": [[4.471, 3.728, 2.908], [0.085, 3.493, 7.358]]}}, "run_times": ["a learned potential's quench at 7 K/ps in LAMMPS, 4 melts to a run, 4 runs (398 to 403 atoms): 4,520 to 4,750 s each on 4 vCPUs (AMD EPYC).", "a learned potential's quench of 6 small cells in LAMMPS (79 atoms): 179 s on 4 vCPUs (AMD EPYC).", "r²SCAN relaxation, 6 runs (79 atoms): 18 to 70 s each on 16 vCPUs (AMD EPYC, Intel Xeon).", "r²SCAN single point, 6 runs (79 atoms): 5 to 17 s each on 16 vCPUs (AMD EPYC, Intel Xeon).", "HSE06 single point, 6 runs (79 atoms): 15 to 51 s each on 16 vCPUs (AMD EPYC, Intel Xeon)."]}